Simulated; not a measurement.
{"formula": "La4Ni6Al23", "space_group": "C2/m", "property": "plasma frequency and Fermi velocity", "method": {"name": "r²SCAN", "program": "The DFT code and BoltzTraP2 26.3.1", "known_error": "In our tests on 28 metals, its plasma frequencies missed the measured ones by 13% in the median and were mostly too high, most of all in the magnets Fe and FeSn, at 1.7 and 2.6 times the measured."}, "notes": ["BoltzTraP2 interpolated the bands from 2166 irreducible k-points. The sums over the Fermi surface are at 300 K, without spin–orbit coupling. The plasma frequency is Drude's, unscreened. All electrons are taken to have one mean free path λ, which isn't calculated. Correlations that make electrons heavier are left out."], "values": {"plasma_frequency_eV": 2.98, "rms_fermi_velocity_1e5_m_per_s": 4.79, "resistivity_times_mean_free_path_1e-16_ohm_m2": 28.3, "lowest_plasma_frequency_eV": 2.1, "highest_plasma_frequency_eV": 4.06, "resistivity_times_mean_free_path_along_best_axis_1e-16_ohm_m2": 16.2, "resistivity_times_mean_free_path_along_worst_axis_1e-16_ohm_m2": 50.7}, "structure": {"cell": {"a": 16.179, "b": 4.127, "c": 18.435, "beta": 113.24}, "sites": [["La", "4i", 0.2636, 0, 0.716], ["La", "4i", 0.4297, 0, 0.0937], ["Ni", "4i", 0.006, 0, 0.6294], ["Ni", "4i", 0.2259, 0, 0.8967], ["Ni", "4i", 0.31, 0, 0.4345], ["Al", "2a", 0, 0, 0], ["Al", "4i", 0.0812, 0, 0.1907], ["Al", "4i", 0.0896, 0, 0.5451], ["Al", "4i", 0.0895, 0, 0.7746], ["Al", "4i", 0.1432, 0, 0.3617], ["Al", "4i", 0.2064, 0, 0.0228], ["Al", "4i", 0.2533, 0, 0.5438], ["Al", "4i", 0.2801, 0, 0.177], ["Al", "4i", 0.3736, 0, 0.9033], ["Al", "4i", 0.3958, 0, 0.3444], ["Al", "4i", 0.4277, 0, 0.5605], ["Al", "4i", 0.4686, 0, 0.7155]], "relaxed_in": "r²SCAN", "starting_structure": "a guess, made by putting other elements into another crystal's structure, and relaxing or resizing it with learned potentials"}, "ground_state": {"method": "r²SCAN", "program": "dft", "energy_above_hull_meV_per_atom": 19, "magnetic_order": "none"}, "notes_on_the_results": {"notes": ["The plasma frequency is 4.06 eV along b, 2.41 along a and 2.10 normal to the ab plane, with a root mean square of 2.98. On their own k-mesh, these sums have 0.25 states per eV and atom at the Fermi level.", "The resistivity times λ is 16.2 × 10⁻¹⁶ Ω m² along b, 40.8 at 5° from a and 50.7 at 5° from the normal to the ab plane, with a harmonic mean of 28.3."]}, "run_times": {"this_property": ["r²SCAN single point with band energies, 13 runs (33 atoms, 80 k-points): from 22 s (bands at 43 k-points) to 83 s (bands at 453 k-points) on 16 vCPUs, summing to 14 min.", "BoltzTraP2, band interpolation and Boltzmann transport, 5 runs (33 atoms, 13 bands): from 2 s (43 irreducible k-points) to 27 s (2,166 irreducible k-points) on 4 vCPUs (AMD EPYC), summing to 39 s.", "Together these used 3.7 vCPU-hours."]}}